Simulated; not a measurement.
{"material": "P6₃mc CdSe(10-10) on P-42₁m BaS₃(100)", "family": "junctions of semiconductors and insulators", "design": {"substrate": "BaS3", "film": "CdSe", "fit": 1}, "method": "One abrupt interface between two stoichiometric slabs in vacuum, at 0 K, with the film strained to the substrate. Indices are on the axes of each space group's standard setting. Each crystal was relaxed beforehand in r²SCAN+rVV10 in VASP. The learned potential PET-MAD ranked its faces and endings, and with D3 chose the arrangement, and but for magnetic metals and some other magnets set the film's thinning and inner displacements and each slab's far face, which DFT holds as they are. r²SCAN+rVV10 in our DFT code (PAW, 480 eV, dipole correction) relaxed up to 6 Å on each side of the interface, and the same atoms of each slab alone, for up to three pairs of endings. The values are those of the pair with the highest work of separation less the cost of its two cuts, which is the potential's less what the bare slabs gain in DFT. Band edges are those of the unstrained bulk crystals in HSE06, plus any spin–orbit shift from r²SCAN in VASP, lined up by the atoms' potentials in each slab's middle, and followed to the interface along any field there.", "check_against_measurements": {"summary": "The valence offsets were compared with published measurements on 103 pairs, whatever face was measured, and the conduction offsets on 40, many of them derived from measured gaps. They were 0.91 and 0.93 eV off (root mean square). Half of the valence offsets were within 0.38 eV, but 19 missed by over 1 eV, and the worst by 3.9 eV. Sorted afterwards, those with a face that is said to be made neutral by a partly filled plane, or with a warning of a field, did no better than predicting no change, and those with a gap of over 6 eV were about 1.2 eV off. The work and the dipole are unchecked. About a fifth of the library was added after this comparison: most of its magnets, ordered alloys and semimetals, every crystal of over 24 atoms, and those with Pr, Nd or a noble gas.", "properties": {"valence offset": {"bar": "missed, with a mean error in a change of 0.92 eV, against a bar of 0.35 and 1.76 for predicting no change", "least_change_taken_as_resolved": "0.95 eV"}, "conduction offset": {"bar": "missed, with a mean error in a change of 0.70 eV, against a bar of 0.35 and 1.42 for predicting no change", "least_change_taken_as_resolved": "0.95 eV"}}}, "warnings": ["Nothing tests how far the two crystals would react in time, or whether this interface could be grown. Other faces, endings or oxygen contents can give very different values."], "substrate": {"formula": "BaS3", "space_group": "P-42_1m", "lattice_lengths_A": [6.869, 6.869, 4.164], "face": "(100)", "cells_in_the_ending": 1, "outer_planes_before_relaxing": "S, BaS at 1.2 Å, S at 2.5 Å", "on_the_relaxed_bare_face": "each element's outermost atom lies at a depth of 0.0 Å for S and 1.5 Å for Ba", "hse06_gap_eV": 2.45, "r2scan_rvv10_gap_without_spin_orbit_coupling_eV": 1.77, "spin_orbit_coupling_included": true, "bare_ionisation_energy_eV": 5.89, "bare_electron_affinity_eV": 3.44}, "film": {"formula": "CdSe", "space_group": "P6_3mc", "lattice_lengths_A": [4.328, 4.328, 7.049], "face": "(10-10)", "cells_in_the_ending": 1, "outer_planes_before_relaxing": "CdSe, CdSe at 1.2 Å", "on_the_relaxed_bare_face": "each element's outermost atom lies at a depth of 0.0 Å for Se and 0.9 Å for Cd", "note": "The lattice lengths are the unstrained crystal's, and the bare levels the strained film's.", "hse06_gap_eV": 1.46, "r2scan_rvv10_gap_without_spin_orbit_coupling_eV": 1.08, "spin_orbit_coupling_included": true, "bare_ionisation_energy_eV": 6.2, "bare_electron_affinity_eV": 4.74}, "fit": "1 cell of CdSe(10-10) on 1 of BaS₃(100), with [1-210] along [001], in 28.6 Å² and 48 atoms; the film is strained by −2.5% and −3.8% in the plane and +3.5% along its normal", "values": {"valence_offset_eV": 0.08, "conduction_offset_eV": -0.92, "work_of_separation_J_per_m2": 0.94, "shortest_distance_across_A": 2.56, "interface_dipole_eV": 0.39, "alignment": "between types I and II, as the two valence edges are nearly level"}, "standard_errors": {}, "definitions": {"valence_offset_eV": "The film's valence edge less the substrate's.", "conduction_offset_eV": "The film's conduction edge less the substrate's.", "work_of_separation_J_per_m2": "The energy to part the interface into two relaxed slabs, with the film still strained.", "shortest_distance_across_A": "The shortest distance between an atom of the substrate and one of the film.", "interface_dipole_eV": "How far joining raises the film's levels against the substrate's, from where a common vacuum level puts them."}, "search": ["the learned potential PET-MAD, with D3's dispersion, relaxed 32 placings, and has a work of separation of 0.91 J/m² for this one", "BaS₃ ends, before relaxing and in one cell of its face, in S, BaS at 1.2 Å, S at 2.5 Å", "CdSe ends, before relaxing and in one cell of its face, in CdSe, CdSe at 1.2 Å"], "other_endings": [], "bonding": "shortest distance across 2.56 Å (Cd–S, the film's atom first); contacts within 1.17 times their covalent radii and 0.7 Å of both atoms' shortest: Cd–S 3.5 per nm² at 2.56 Å, Se–Ba 7.0 per nm² at 3.47–3.60 Å", "structure": {"cell_A": [[4.164, 0.0, 0.0], [0.0, 6.869, 0.0], [0.0, 0.0, 56.0]], "symbols": "S Ba S S S Ba S S S Ba S S S Ba S S S Ba S S S Ba S S Cd Se Cd Se Cd Se Cd Se Cd Se Cd Se Cd Se Cd Se Cd Se Cd Se Cd Se Cd Se", "substrate_atoms": 24, "positions_from_the_learned_potential_A": [[2.14, 1.43, 6.74], [4.14, 3.36, 8.21], [3.26, 0.14, 7.88], [2.14, 5.71, 9.13], [1.99, 2.17, 10.28], [4.14, 6.82, 11.44], [0.86, 3.41, 11.51], [1.99, 4.67, 12.7], [2.18, 1.23, 13.68], [0.0, 3.43, 14.91], [3.3, 0.0, 14.91], [2.18, 5.64, 16.14], [1.99, 2.2, 17.11], [0.0, 0.0, 18.34], [0.86, 3.43, 18.34], [1.99, 4.67, 19.57], [2.18, 1.23, 20.54], [0.0, 3.43, 21.79], [3.3, 6.86, 21.78], [2.17, 5.64, 23.03], [1.98, 2.15, 23.96], [4.14, 0.06, 25.24], [0.83, 3.41, 25.15], [1.97, 4.68, 26.31], [2.15, 6.4, 48.32], [2.15, 4.08, 49.26], [0.07, 3.5, 47.79], [0.07, 0.83, 47.53], [0.07, 6.86, 45.02], [0.07, 4.24, 45.2], [2.15, 3.5, 43.78], [2.15, 0.87, 43.73], [2.15, 0.06, 41.22], [2.15, 4.31, 41.27], [0.07, 3.5, 39.9], [0.07, 0.87, 39.84], [0.07, 0.06, 37.34], [0.07, 4.31, 37.39], [2.15, 3.5, 36.02], [2.15, 0.87, 35.96], [2.15, 0.06, 33.45], [2.15, 4.31, 33.51], [0.07, 3.43, 32.2], [0.07, 0.82, 32.03], [0.1, 0.06, 29.48], [0.08, 4.3, 29.74], [2.18, 3.35, 28.49], [2.18, 0.8, 27.97]], "relaxed_positions_A": [[2.14, 1.43, 6.74], [4.14, 3.36, 8.21], [3.26, 0.14, 7.88], [2.14, 5.71, 9.13], [1.99, 2.17, 10.28], [4.14, 6.82, 11.44], [0.86, 3.41, 11.51], [1.99, 4.67, 12.7], [2.18, 1.23, 13.68], [0.0, 3.43, 14.91], [3.3, 0.0, 14.91], [2.18, 5.64, 16.14], [1.99, 2.2, 17.11], [0.0, 0.0, 18.34], [0.86, 3.43, 18.34], [1.99, 4.67, 19.57], [2.18, 1.23, 20.54], [0.0, 3.44, 21.78], [3.3, 6.87, 21.78], [2.17, 5.64, 23.03], [1.98, 2.16, 23.95], [4.15, 0.05, 25.22], [0.82, 3.4, 25.15], [1.95, 4.67, 26.32], [2.15, 6.4, 48.33], [2.15, 4.08, 49.28], [0.07, 3.51, 47.8], [0.07, 0.84, 47.54], [0.07, 6.86, 45.04], [0.07, 4.25, 45.22], [2.15, 3.5, 43.8], [2.15, 0.88, 43.74], [2.15, 0.06, 41.23], [2.15, 4.31, 41.29], [0.07, 3.5, 39.91], [0.07, 0.88, 39.86], [0.07, 0.06, 37.35], [0.07, 4.31, 37.4], [2.15, 3.5, 36.03], [2.15, 0.88, 35.98], [2.15, 0.06, 33.47], [2.15, 4.31, 33.52], [0.06, 3.44, 32.21], [0.07, 0.83, 32.04], [0.1, 0.07, 29.48], [0.09, 4.31, 29.76], [2.19, 3.35, 28.5], [2.18, 0.8, 27.97]], "largest_force_eV_per_A": 0.017}, "run_times": ["structure search with the learned potential PET-MAD and D3 (48 atoms): 122 s on 16 vCPUs (AMD EPYC).", "r²SCAN+rVV10 potentials and edges of a bulk crystal in our DFT code, 2 runs (4 to 8 atoms): 6 to 10 s each on 16 vCPUs (AMD EPYC, Intel Xeon).", "HSE06 band edges of a bulk crystal in our DFT code, 2 runs (4 to 8 atoms): 15 to 26 s each on 16 vCPUs (Intel Xeon).", "r²SCAN+rVV10 relaxation of a slab in our DFT code, 3 runs (24 to 48 atoms): 27 to 77 s each on 16 vCPUs (AMD EPYC, Intel Xeon).", "r²SCAN+rVV10 single point of a slab in our DFT code, 3 runs (24 to 48 atoms): 23 to 49 s each on 16 vCPUs (AMD EPYC, Intel Xeon)."]}